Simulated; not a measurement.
{"formula": "CsPbSbBr6", "space_group": "P312", "property": "effective masses", "method": {"name": "r²SCAN+rVV10 without spin–orbit coupling or phonons, as the bare bands' conductivity masses, averaged over each edge's carriers at 300 K", "program": "The DFT code and BoltzTraP2 26.3.1"}, "notes": ["A carrier's mass is the harmonic mean over directions.", "The distance to the next band is the least at one k-point, among the states within 0.1 eV of the edge.", "Spin–orbit coupling on its heavy atoms can change the masses markedly.", "Coordinates of k are in the reciprocal axes of the conventional cell.", "The remaining notes are on the crystal's structure and ground state.", "Without spin–orbit coupling, the gap in r²SCAN+rVV10 of a halide of Tl or Pb is typically about 10% too narrow.", "With spin–orbit coupling a gap in r²SCAN+rVV10 is usually too narrow, so it needn't be nearer the real one than the gap without."], "caution": "Some of these results are doubtful; see the notes after them.", "structure": {"cell": {"a": 7.604, "c": 7.468}, "sites": [["Cs", "1a", 0, 0, 0], ["Pb", "1d", "1/3", "2/3", 0.5], ["Sb", "1f", "2/3", "1/3", 0.5], ["Br", "6l", 0.3925, 0.0205, 0.7285]], "relaxed_in": "r²SCAN+rVV10", "starting_structure": "a guess, made by putting other elements into a known structure and scaling its cell"}, "values": {"electron_mass_mₑ": 0.94, "electron_masses_by_direction_mₑ": {"in the ab plane": 0.82, "along c": 1.3}, "electron_density_of_states_mass_mₑ": 0.9, "effective_density_of_conduction_states_at_300_K_per_cm3": 2.1e+19, "conduction_bottom_at": "A", "distance_to_the_next_conduction_band_eV": 0.33, "hole_mass_mₑ": 13, "hole_masses_by_direction_mₑ": {"in the ab plane": 35, "along c": 5.9}, "hole_density_of_states_mass_mₑ": 17, "effective_density_of_valence_states_at_300_K_per_cm3": 1.8e+21, "valence_top_at": "near k = (0.22, 0.22, 0.46)", "distance_to_the_next_valence_band_eV": 0.23}, "ground_state": {"method": "r²SCAN+rVV10", "program": "dft", "energy_above_hull_meV_per_atom": 73, "magnetic_order": "none"}, "notes_on_the_results": {"notes": ["The valence band comes within 0.02 eV of its top at A too."], "on_the_method": {"known_error": "We have no test on bands as narrow as its holes', whose masses depend strongly on the functional, and whose real carriers often hop as small polarons."}}, "run_times": {"this_property": ["r²SCAN+rVV10 single point with band energies, 2 runs (9 atoms, 3×3×3 k-mesh): 8 s (bands at 1 k-point) and 30 s (bands at 24 k-points) on 4 vCPUs (Intel Xeon).", "r²SCAN+rVV10 single point with band energies, 4 runs (9 atoms, 3×3×3 k-mesh): from 11 s (bands at 126 k-points) to 35 s (bands at 320 k-points) on 16 vCPUs (Intel Xeon), summing to 88 s.", "BoltzTraP2, band interpolation and Boltzmann transport (9 atoms, 5 bands, 257 irreducible k-points): 5 s on 4 vCPUs (AMD EPYC).", "Together these used 26 vCPU-minutes."]}}